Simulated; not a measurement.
{"formula": "Pa2CoC2", "space_group": "I4/mmm", "property": "Bader charges", "method": {"name": "r²SCAN, with Bader's analysis of the density", "program": "our DFT code", "known_error": "In our tests on over 100 crystals, our DFT code's and VASP's mean charges of an element differed by 0.01 e in the median, and by about 0.3 e at most, in perchlorates, where our DFT code's match a calculation with all the electrons."}, "notes": ["A Bader charge is not an oxidation state: in a salt it's usually smaller, and in an alloy it also counts how the atoms share the space.", "Our own script averages the atoms' charges, and gives any maximum of the density on a bond between two like atoms of a non-metal or metalloid to those atoms.", "Electrons between the atoms, as in an electride, count as an atom's unless the density has a maximum there.", "The values leave out spin–orbit coupling.", "The remaining notes are on the crystal's structure and ground state.", "Few compounds of Pa have been made, so a missing competing phase is likelier than usual.", "DFT can miss strong correlation in the 5f bands of protactinium, so the real states at the Fermi level may be quite different.", "r²SCAN can give a metal moments that are too large, or that the real one lacks, and can choose the wrong order."], "structure": {"cell": {"a": 3.555, "c": 12.21}, "sites": [["Pa", "4e", 0, 0, 0.3542], ["Co", "2a", 0, 0, 0], ["C", "4e", 0, 0, 0.1636]], "relaxed_in": "r²SCAN", "starting_structure": "a guess, made by putting other elements into another crystal's structure, and relaxing or resizing it with learned potentials"}, "values": {"mean_charges_e": {"Pa": 1.92, "Co": -0.34, "C": -1.75}, "mean_basin_volumes_Å3": {"Pa": 18.5, "Co": 15.8, "C": 12.2}}, "ground_state": {"method": "r²SCAN", "program": "our DFT code", "energy_above_hull_meV_per_atom": 0, "magnetic_order": "antiferromagnetic"}, "run_times": {"this_property": ["Our DFT code, r²SCAN single point with Bader charges (10 atoms, 600 k-points, spin-polarised): 55 s on 16 vCPUs (Intel Xeon)."]}}